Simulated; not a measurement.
{"material": "amorphous Ge₉As₈Se₈₃", "family": "chalcogenide glasses", "design": {"Ge": 9, "As": 8, "Sb": 0, "Si": 0, "Ga": 0, "chalcogens": {"Se": 100}}, "nominal_atomic_percent": {"Ge": 9, "As": 8, "Se": 83.0}, "method": "One small cell of this glass, which a learned potential quenched from the melt. r²SCAN-D3 in the DFT code relaxed the atoms without spin, in a cell whose volume the potential had set, and HSE06 was run on the result. A gap lies between a cell's highest filled and lowest empty levels at Γ. The gap without tail states leaves about four orbitals per hundred atoms out of each band. The formation energy is from the elements' crystals, with no correction. The quench is many orders of magnitude faster than any real melt's, and the glass has no hydrogen or pores, so a deposited film may be denser or lighter. This composition may crystallise or unmix when it is really melted. In tests r²SCAN-D3 lowered the potential's resting cells by 20 to 75 meV/atom, so the potential's structures are approximate.", "check_against_measurements": "None of these values has been checked against measurements.", "atoms_in_the_cell": {"As": 6, "Ge": 7, "Se": 65}, "shows_crystalline_order": false, "formation_energy_ev_per_atom": -0.026, "r2scan_gap_ev": 1.385, "r2scan_gap_without_tail_states_ev": 1.758, "hse06_gap_ev": 1.954, "hse06_gap_without_tail_states_ev": 2.36, "relaxation": {"converged": true, "steps": 33, "energy_change_ev": -4.707, "largest_force_left_ev_per_angstrom": 0.054}, "structure_from_the_learned_potential": {"cubic_cell_side_angstrom": 13.534, "positions_angstrom": {"As": [[2.45, 8.509, 0.111], [6.403, 3.174, 9.95], [0.414, 6.152, 4.925], [1.821, 1.56, 11.374], [9.034, 2.025, 8.334], [10.425, 11.668, 9.636]], "Ge": [[8.125, 8.772, 10.23], [8.049, 9.324, 6.929], [7.77, 8.106, 13.461], [3.087, 12.109, 13.034], [13.138, 11.413, 7.921], [6.601, 7.476, 3.179], [5.776, 10.639, 1.692]], "Se": [[10.942, 0.915, 3.473], [5.275, 1.356, 12.795], [1.943, 7.101, 3.288], [5.175, 5.986, 1.964], [1.464, 7.887, 9.391], [8.053, 2.973, 6.305], [2.342, 1.019, 4.147], [10.659, 7.194, 5.608], [2.268, 10.176, 11.92], [1.456, 12.911, 8.058], [1.295, 0.12, 13.217], [13.015, 6.91, 8.533], [5.623, 2.616, 4.016], [7.198, 6.367, 5.218], [3.058, 11.491, 7.096], [3.856, 12.025, 1.742], [11.09, 12.514, 7.465], [12.036, 7.014, 3.726], [5.77, 9.392, 13.214], [9.506, 9.036, 12.144], [0.156, 3.93, 4.005], [4.696, 13.026, 11.507], [12.677, 3.565, 9.817], [1.897, 10.622, 5.248], [5.417, 4.044, 7.882], [10.103, 3.573, 5.298], [11.915, 12.393, 4.042], [12.148, 5.782, 10.404], [11.023, 5.155, 6.798], [6.194, 7.837, 6.744], [3.38, 4.731, 8.866], [10.285, 12.693, 13.029], [7.957, 12.8, 13.21], [12.465, 9.26, 0.671], [13.525, 9.709, 6.275], [9.621, 3.079, 13.53], [0.269, 7.498, 13.272], [0.399, 9.925, 2.39], [9.607, 8.381, 8.428], [7.273, 5.985, 12.471], [1.849, 5.282, 12.53], [6.612, 6.915, 10.409], [5.32, 9.401, 3.658], [7.019, 0.98, 9.15], [8.679, 7.813, 2.069], [7.766, 3.789, 1.251], [7.959, 11.863, 4.728], [3.099, 6.912, 8.0], [12.562, 10.61, 10.081], [13.279, 2.702, 11.915], [10.685, 0.173, 10.943], [8.681, 3.942, 9.733], [3.747, 5.692, 3.804], [7.798, 11.925, 1.936], [12.371, 1.608, 1.724], [9.171, 9.892, 4.922], [1.592, 2.794, 5.494], [7.27, 11.419, 7.689], [3.556, 6.807, 12.298], [13.48, 12.247, 2.277], [11.396, 3.732, 1.377], [6.733, 10.697, 9.898], [7.414, 1.911, 2.669], [3.765, 2.119, 2.647], [3.478, 2.976, 12.497]]}}, "structure_relaxed_by_dft": {"cubic_cell_side_angstrom": 13.534, "positions_angstrom": {"As": [[2.326, 8.706, 0.229], [6.154, 3.366, 9.525], [0.389, 6.205, 4.936], [1.756, 2.058, 11.834], [9.089, 2.243, 8.247], [10.549, 11.558, 9.689]], "Ge": [[7.947, 8.517, 10.128], [7.994, 9.409, 6.864], [7.61, 7.9, 13.454], [3.126, 12.227, 12.784], [13.187, 11.565, 7.899], [6.502, 7.488, 3.28], [5.783, 10.608, 1.672]], "Se": [[11.084, 0.278, 2.912], [6.261, 0.495, 12.749], [2.051, 7.539, 3.741], [5.016, 5.903, 2.286], [1.422, 7.69, 9.576], [8.862, 2.065, 5.857], [2.798, 1.262, 3.948], [10.378, 6.513, 4.921], [2.546, 10.152, 11.797], [1.468, 13.081, 7.548], [1.115, 13.514, 12.885], [12.831, 7.155, 8.675], [6.353, 2.104, 3.715], [7.122, 6.498, 5.377], [2.889, 11.304, 8.137], [3.901, 12.08, 1.504], [11.006, 12.352, 7.445], [12.206, 6.822, 3.396], [5.645, 9.236, 13.255], [9.29, 8.838, 12.058], [0.551, 3.981, 3.99], [4.589, 13.423, 11.273], [12.462, 3.435, 9.53], [2.494, 9.865, 6.329], [4.57, 3.539, 7.688], [11.038, 2.816, 5.356], [12.758, 13.417, 4.513], [11.861, 5.65, 10.146], [11.154, 4.907, 6.419], [6.053, 8.005, 6.795], [2.787, 4.449, 8.842], [9.845, 13.102, 12.762], [7.739, 12.155, 12.454], [12.597, 10.05, 0.862], [0.129, 9.637, 6.51], [10.033, 4.388, 0.287], [13.529, 8.039, 0.109], [13.119, 10.03, 3.206], [9.496, 8.321, 8.361], [7.068, 5.785, 12.518], [1.383, 5.31, 12.457], [6.262, 6.86, 10.547], [5.285, 9.488, 3.702], [6.958, 1.235, 8.727], [8.541, 7.802, 2.058], [8.202, 4.388, 1.723], [8.235, 11.868, 4.316], [2.911, 6.748, 8.099], [12.867, 10.9, 10.131], [12.909, 2.616, 11.665], [10.441, 0.245, 10.606], [8.18, 4.431, 8.785], [3.769, 5.984, 4.251], [7.938, 11.707, 1.986], [12.241, 1.575, 1.334], [9.3, 9.843, 4.95], [1.96, 2.815, 5.502], [7.33, 11.43, 7.904], [3.222, 6.762, 12.61], [0.755, 12.059, 3.376], [11.803, 3.848, 1.724], [6.272, 10.16, 9.583], [7.813, 1.987, 1.954], [4.256, 2.395, 2.556], [2.041, 3.467, 0.262]]}}, "run_times": ["a learned potential's quench at 0.5 K/ps in LAMMPS, 4 melts to a run, 4 runs (400 atoms): 6,169 to 7,410 s each on 4 vCPUs (AMD EPYC).", "a learned potential's quench of 6 small cells in LAMMPS (78 atoms): 253 s on 4 vCPUs (AMD EPYC).", "r²SCAN-D3 relaxation, 6 runs (77 to 78 atoms): 410 to 934 s each on 16 vCPUs (AMD EPYC, Intel Xeon).", "r²SCAN-D3 single point, 6 runs (77 to 78 atoms): 10 to 27 s each on 16 vCPUs (AMD EPYC, Intel Xeon).", "HSE06 single point, 6 runs (77 to 78 atoms): 26 to 57 s each on 16 vCPUs (AMD EPYC, Intel Xeon)."]}